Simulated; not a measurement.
{"film": "amorphous InGaZnO₄", "defect": "an oxygen vacancy", "series": "Oxygen vacancies in amorphous InGaZnO₄, from site to site", "method": "Plane-wave PAW DFT in our DFT code, at the one k-point (¼, ¼, ¼) and at the film's own fixed lattice. r²SCAN found the structures, with the middle of a smooth cutoff at 330 eV in the searches and then at 540 eV. HSE06, DD-PBE0 and HISS are single points at those structures, at 510 eV. DD-PBE0 has 1/ε∞ = 0.276 of exact exchange, by the film's calculated ε∞, and HISS is a double range-separated hybrid. An even number of electrons was relaxed without spin, and then tested for a lower magnetic state in r²SCAN, but in the hybrids only at saddles with a narrow gap. \"HSE06, relaxed\" is no single point, but has each structure converged again in HSE06. At each charge DFT relaxed starting structures about the site, and for a full shell that stayed there a learned potential proposed more. The lowest form at the site was taken, which needn't be the lowest in the cell. Where hops were searched, it then settled, step by step, into any lower minimum that it reaches with its electrons kept, either over less than 0.2 eV or, if that minimum is no hop away, by a way no higher than its lowest hop. Values are for the settled form unless they say otherwise. A vacancy lies at that O site of the perfect film which is left over when all O are matched to those by the least movement, so it can move while trapped electrons stay on some of the same metals. An ionised one often settles at another site, and its main level then includes that move. Annealing, which wasn't done, would let an ionised one find lower sites and the glass close up further about it, and so raise its levels. A hop moves an O or H by over 1.5 Å to another site, or changes what an H is bonded to. It keeps any trapped electrons at every minimum and saddle on its way, and in r²SCAN has a barrier back of at least 0.15 eV. Its barrier is r²SCAN's highest saddle over the start, with no zero-point energy or correction for images. Where it has several, those within 0.1 eV of that one were tested too, and some lower ones, as where its prefactor is large. Its rate adds the waiting time over any of them that lengthens the wait by a quarter or more in some method. An untested one may still be the slowest. A rate is along that one way, and counts no time in any minimum but the start. A hop's end may fall further. A single hop may be undone, so these aren't the activation energies of diffusion. Climbing-image nudged elastic bands (NEBs) ran towards the likeliest neighbouring minima. A saddle was sought at each hump, and any that converged was relaxed down both sides, until saddles, or NEBs with no hump, joined the two ends, or a few rounds had run. The lowest hops found are given, with each sort of end in turn. Rates are from harmonic transition-state theory with quantum modes and no thermal expansion, times Skodje and Truhlar's tunnelling factor for a parabolic barrier. A prefactor is one saddle's rate divided by exp(−barrier/kT), so it includes the zero-point energy, which the barrier leaves out. Every method's rate has r²SCAN's prefactor, in which any other mode within 15 cm⁻¹ of zero counts as 15. The modes are the whole cell's, at the lower cutoff. Structures and charges are r²SCAN's. In, Ga and Zn count as bonded to O within 2.65, 2.35 and 2.5 Å, and to H within 2.45, 2.2 and 2.25. A bond to O is broken or made if it passes that by 0.15 Å on both sides. Coordinates are in Å from the O, the vacant site, the H or the middle of two H.", "film's_making": "The film is modelled by 8 cubic, periodic and stoichiometric cells of 168 atoms, with no surface and no hydrogen of their own. A learned potential cooled each from a melt, at 10 K/ps from 1,900 to 700 K, at no pressure. r²SCAN relaxed the cells to zero pressure, though a cube keeps a shear stress of about 1 GPa, and aged them: it put a vacancy (neutral, and +2) or a proton at each O, or a hydride beside each metal atom, relaxed, undid that and relaxed again, and kept any form that was over 0.04 eV lower with no O–O or metal–metal bond. A wider search can still find lower ones. A sputtered or ALD film isn't made so, and its structure may differ.", "known_errors": "At 34 sites r²SCAN's search was repeated with twice the effort and another seed. Of their 50 lowest barriers, 37 stayed within 0.05 eV. The rest moved by a median of 24%, and three several-fold, mostly as the defect began in another form. At the full cutoff and with opposite finite differences, 12 hops' r²SCAN prefactors moved by 0.08 of a decade (root mean square; 20%), but the harmonic approximation itself wasn't tested. Converged again in cells eight times as large, in r²SCAN at the lower cutoff, 61 barriers moved by 0.10 eV (root mean square; 12% of their mean), and most where the defect rearranges the film widely. Nine more had saddles whose filled level lay over r²SCAN's conduction edge or within 0.3 eV of it, and at least four of those ionised. Even with their electrons kept at the defect, the nine fell by 25% on average (17% in HSE06 at those structures), and two by over 75%. At the same structures, 31 r²SCAN barriers differed in VASP by 0.05 eV (root mean square; 6%). Against the RPA at the same structures, 36 barriers of defects with H were on average 12% lower in r²SCAN, and 7 to 8% in HSE06 and DD-PBE0, while HISS's scattered by 12%. For 24 of bare vacancies, the root mean square difference was 5% in HSE06 and DD-PBE0, 10% in r²SCAN and 14% in HISS. ", "lab_check": "We found no measured barrier or rate that is known to be this defect's, so these values are unchecked. Models of films' anneals and transistors' drift that were built on like calculations have missed their tests against measurements.", "cell": {"atoms": "In24 Ga24 Zn24 O96", "side_Å": 12.96, "film's_density_g/cm³": 5.84}, "site": "cell 4, site 92 (In3Zn), an O that was chosen at random, apart from its cell's others", "charges": [{"charge": "+2", "start": {"vacant_O_site_in_the_perfect_film,_which_isn't_the_chosen_one": {"its_metals_(and_how_many_O_each_has)": "Ga at 1.89 Å (4 O), Zn at 2.12 Å (4 O), In at 2.16 Å (6 O), In at 2.25 Å (5 O)", "Bader_charge_e": -1.3, "electron's_potential_energy_over_the_mean_at_O_eV": -0.28}}, "search": "18 relaxations at neighbouring places, 34 NEBs and 39 saddles", "hops": [{"hop": "the vacancy moves", "saddles_on_the_way": 1, "film's_change": {"furthest_move": "O by 2.09 Å", "move_over_0.5_Å": "1 O, 1 Zn and 1 Ga", "bonds_broken": "2 Ga–O and 1 Zn–O", "bonds_made": "1 In–O and 1 Ga–O"}, "saddle": {"its_unstable_mode_moves_most": "Ga", "moving_O's_metals": "Zn at 1.90 Å (4 O), Ga at 2.08 Å (5 O), In at 2.15 Å (5 O)", "atoms_within_3.5_Å_of_the_moving_O_xyz": "O 0.00 0.00 0.00; Zn 1.25 -1.09 0.95; Ga 0.16 0.34 -2.04; In -0.87 1.84 0.70; O -0.65 1.96 -1.49; O -0.08 -1.56 -2.08; Ga -1.64 -1.71 -1.16; O 0.49 2.01 2.40; O -2.86 1.21 1.01; Zn 2.17 2.20 1.23; O -2.80 -0.49 -1.75; O 2.02 0.43 -2.62; O 0.95 -2.89 1.43; Zn 3.23 0.08 -1.01; O 1.62 -0.77 2.88", "imaginary_wavenumber_cm⁻¹": 125}, "end": {"metals_about_the_emptied_site": "GaZn3"}, "end_over_the_start_eV": {"r²SCAN": -0.83, "HSE06": -0.81, "DD-PBE0": -0.82, "HISS": -0.88, "HSE06, relaxed": -0.81}, "barrier_eV": {"r²SCAN": 0.37, "HSE06": 0.39, "DD-PBE0": 0.4, "HISS": 0.43, "HSE06, relaxed": 0.39}, "barrier's_range_across_methods": {"eV": 0.06, "percent_of_their_mean": 14}, "zero-point_change_eV": -0.01, "rates": {"100 °C": {"prefactor_THz": 3.7, "log10_of_the_rate_per_second": {"r²SCAN": 7.5, "HSE06": 7.3, "DD-PBE0": 7.2, "HISS": 6.8, "HSE06, relaxed": 7.3}, "range_in_decades": 0.8}, "250 °C": {"prefactor_THz": 3.7, "log10_of_the_rate_per_second": {"r²SCAN": 9.0, "HSE06": 8.8, "DD-PBE0": 8.7, "HISS": 8.4, "HSE06, relaxed": 8.8}, "range_in_decades": 0.5}, "400 °C": {"prefactor_THz": 3.7, "log10_of_the_rate_per_second": {"r²SCAN": 9.8, "HSE06": 9.7, "DD-PBE0": 9.6, "HISS": 9.4, "HSE06, relaxed": 9.7}, "range_in_decades": 0.4}}}, {"hop": "the vacancy moves", "saddles_on_the_way": 2, "at_the_highest": "a rearrangement on the way", "film's_change": {"furthest_move": "O by 2.97 Å", "move_over_0.5_Å": "2 O, 1 Zn, 1 Ga and 1 In", "bonds_broken": "2 In–O, 1 Ga–O and 2 Zn–O", "bonds_made": "3 In–O, 1 Ga–O and 1 Zn–O"}, "saddle": {"its_unstable_mode_moves_most": "O", "moving_O's_metals": "Zn at 1.91 Å (4 O), In at 2.05 Å (5 O), Zn at 2.46 Å (4 O), In at 2.60 Å (6 O)", "atoms_within_3.5_Å_of_the_moving_O_xyz": "O 0.00 0.00 0.00; Zn 1.28 1.29 -0.60; In -0.27 -1.60 -1.25; Zn 1.72 -0.29 1.73; In -2.34 1.11 0.18; O 1.66 1.62 1.35; O -2.31 -0.50 -1.53; O 0.03 -3.14 0.00; O -1.57 2.16 1.90; O 0.89 2.87 -1.62; O -3.00 -0.19 1.62", "imaginary_wavenumber_cm⁻¹": 137}, "end": {"metals_about_the_emptied_site": "InZn2"}, "end_over_the_start_eV": {"r²SCAN": -0.7, "HSE06": -0.67, "DD-PBE0": -0.68, "HISS": -0.67, "HSE06, relaxed": -0.67}, "barrier_eV": {"r²SCAN": 0.64, "HSE06": 0.75, "DD-PBE0": 0.79, "HISS": 0.94, "HSE06, relaxed": 0.74}, "barrier's_range_across_methods": {"eV": 0.3, "percent_of_their_mean": 39}, "zero-point_change_eV": -0.07, "rates": {"100 °C": {"prefactor_THz": 330.0, "log10_of_the_rate_per_second": {"r²SCAN": 5.9, "HSE06": 4.4, "DD-PBE0": 3.9, "HISS": 1.8, "HSE06, relaxed": 4.5}, "range_in_decades": 4.1}, "250 °C": {"prefactor_THz": 260.0, "log10_of_the_rate_per_second": {"r²SCAN": 8.2, "HSE06": 7.2, "DD-PBE0": 6.8, "HISS": 5.4, "HSE06, relaxed": 7.3}, "range_in_decades": 2.9}, "400 °C": {"prefactor_THz": 230.0, "log10_of_the_rate_per_second": {"r²SCAN": 9.6, "HSE06": 8.8, "DD-PBE0": 8.5, "HISS": 7.3, "HSE06, relaxed": 8.8}, "range_in_decades": 2.2}}}, {"hop": "the vacancy moves", "saddles_on_the_way": 1, "film's_change": {"furthest_move": "O by 1.74 Å", "move_over_0.5_Å": "2 O, 1 Zn and 1 In", "bonds_broken": "1 In–O and 1 Zn–O", "bonds_made": "1 In–O and 1 Zn–O"}, "saddle": {"its_unstable_mode_moves_most": "O", "moving_O's_metals": "In at 2.02 Å (5 O), In at 2.07 Å (5 O), In at 2.62 Å (6 O)", "atoms_within_3.5_Å_of_the_moving_O_xyz": "O 0.00 0.00 0.00; In -1.59 -0.85 -0.91; In 1.83 0.36 0.89; In 0.48 1.55 -2.06; O 1.96 1.91 -0.52; O -1.57 1.01 -2.08; O -1.59 -2.54 0.29; In -1.20 -1.70 2.21; O 3.05 -0.99 -0.06; O 1.74 -0.45 2.75; O -3.31 0.01 0.11", "imaginary_wavenumber_cm⁻¹": 169}, "end": {"metals_about_the_emptied_site": "In3"}, "end_over_the_start_eV": {"r²SCAN": 0.29, "HSE06": 0.31, "DD-PBE0": 0.3, "HISS": 0.27, "HSE06, relaxed": 0.31}, "barrier_eV": {"r²SCAN": 0.7, "HSE06": 0.75, "DD-PBE0": 0.75, "HISS": 0.75, "HSE06, relaxed": 0.75}, "barrier's_range_across_methods": {"eV": 0.05, "percent_of_their_mean": 7}, "zero-point_change_eV": -0.01, "rates": {"100 °C": {"prefactor_THz": 22.0, "log10_of_the_rate_per_second": {"r²SCAN": 3.9, "HSE06": 3.3, "DD-PBE0": 3.2, "HISS": 3.2, "HSE06, relaxed": 3.3}, "range_in_decades": 0.7}, "250 °C": {"prefactor_THz": 23.0, "log10_of_the_rate_per_second": {"r²SCAN": 6.6, "HSE06": 6.2, "DD-PBE0": 6.1, "HISS": 6.1, "HSE06, relaxed": 6.2}, "range_in_decades": 0.5}, "400 °C": {"prefactor_THz": 23.0, "log10_of_the_rate_per_second": {"r²SCAN": 8.1, "HSE06": 7.8, "DD-PBE0": 7.8, "HISS": 7.7, "HSE06, relaxed": 7.8}, "range_in_decades": 0.4}}}]}, {"charge": "0", "start": {"vacant_O_site_in_the_perfect_film": {"its_metals_(and_how_many_O_each_has)": "Zn at 1.91 Å (4 O), In at 2.09 Å (5 O), In at 2.18 Å (6 O), In at 2.27 Å (6 O)", "Bader_charge_e": -1.29, "electron's_potential_energy_over_the_mean_at_O_eV": -0.29}, "trapped_electrons": {"of_the_highest_filled_level": "In with 4 O has 16% (and gains 0.68 e), Zn with 3 O has 16% (and gains 0.43 e)", "closest_of_those_metals": "In–Zn at 2.86 Å, against 3.77 in the perfect film"}}, "search": "12 relaxations at neighbouring places, 12 NEBs and 13 saddles", "ionising": "It can give electrons to the conduction band. In r²SCAN the lowest such way found has its top 1.29 eV over the start. That is only an upper bound, and has no rate, since the band lies well over its true edge at this k-point. That way is lower than any hop that was found at this charge, so in r²SCAN it would probably ionise first.", "hops": [{"hop": "the vacancy moves", "saddles_on_the_way": 2, "at_the_highest": "a rearrangement on the way", "film's_change": {"furthest_move": "O by 2.26 Å", "move_over_0.5_Å": "3 O", "bonds_broken": "3 In–O", "bonds_made": "2 In–O and 1 Zn–O"}, "saddle": {"its_unstable_mode_moves_most": "O", "moving_O's_metals": "In at 2.10 Å (5 O), In at 2.11 Å (5 O), Zn at 2.34 Å (4 O)", "atoms_within_3.5_Å_of_the_moving_O_xyz": "O 0.00 0.00 0.00; In -0.71 -1.90 -0.53; In 0.86 0.59 -1.84; Zn -2.12 0.66 -0.72; O 0.90 -1.70 -1.97; O -2.58 -1.06 0.28; O 2.66 0.84 -0.49; In 2.57 -0.45 1.13; O -0.16 2.83 1.94; O -2.95 1.76 0.63", "imaginary_wavenumber_cm⁻¹": 166}, "end": {"trapped_electrons": {"of_the_highest_filled_level": "In with 4 O has 22% (and gains 0.73 e), Zn with 4 O has 4% (and gains 0.07 e)", "closest_of_those_metals": "In–Zn at 2.94 Å, against 3.03 in the perfect film"}, "metals_about_the_emptied_site": "In3"}, "end_over_the_start_eV": {"r²SCAN": 1.4, "HSE06": 1.56, "DD-PBE0": 1.62, "HISS": 1.8, "HSE06, relaxed": 1.52}, "barrier_eV": {"r²SCAN": 1.58, "HSE06": 1.74, "DD-PBE0": 1.78, "HISS": 1.99, "HSE06, relaxed": 1.72}, "barrier's_range_across_methods": {"eV": 0.4, "percent_of_their_mean": 23}, "zero-point_change_eV": -0.06, "rates": {"100 °C": {"prefactor_THz": 270.0, "log10_of_the_rate_per_second": {"r²SCAN": -7.0, "HSE06": -9.0, "DD-PBE0": -9.6, "HISS": -12.4, "HSE06, relaxed": -8.8}, "range_in_decades": 5.4}, "250 °C": {"prefactor_THz": 220.0, "log10_of_the_rate_per_second": {"r²SCAN": -0.9, "HSE06": -2.4, "DD-PBE0": -2.8, "HISS": -4.8, "HSE06, relaxed": -2.2}, "range_in_decades": 3.9}, "400 °C": {"prefactor_THz": 210.0, "log10_of_the_rate_per_second": {"r²SCAN": 2.5, "HSE06": 1.3, "DD-PBE0": 1.0, "HISS": -0.6, "HSE06, relaxed": 1.4}, "range_in_decades": 3.0}}, "notes": ["At the end, in r²SCAN, the highest filled level lies over the conduction edge or within 0.3 eV of it, so in a larger cell the band may take its electrons."]}]}], "note_on_the_runs": "A run of rough relaxations has up to four, with the time of all and the steps of the longest.", "run_times": ["rough r²SCAN relaxations of a search, in our DFT code, 9 runs (167 atoms): 176 to 371 s each on 8 vCPUs (AMD EPYC).", "rough r²SCAN bands, with their saddles and descents, in our DFT code, 46 runs (167 atoms): 152 to 1,386 s each on 8 vCPUs (AMD EPYC, Intel Xeon).", "r²SCAN saddle search and single point, in our DFT code, 5 runs (167 atoms): 250 to 307 s each on 8 vCPUs (AMD EPYC).", "single points in HSE06, DD-PBE0, HISS, with the search for lower states, in our DFT code, 5 runs (167 atoms): 37 to 49 s each on one H200.", "HSE06 saddle search and single point, in our DFT code, 3 runs (167 atoms): 26 to 39 s each on one H200.", "r²SCAN relaxation and single point, in our DFT code, 4 runs (167 atoms): 210 to 283 s each on 8 vCPUs (AMD EPYC, Intel Xeon).", "HSE06 relaxation and single point, in our DFT code, 3 runs (167 atoms): 20 to 26 s each on one H200.", "the whole cell's rough r²SCAN force constants, by finite differences, in our DFT code, 3 runs (167 atoms): 197 to 200 s each on one H100.", "the whole cell's rough r²SCAN force constants, by finite differences, in our DFT code, 3 runs (167 atoms): 167 to 193 s each on one H200.", "HSE06 saddle search and single point, in our DFT code (167 atoms): 32 s on one H100.", "single points in HSE06, DD-PBE0, HISS, with the search for lower states, in our DFT code, 3 runs (167 atoms): 50 to 94 s each on one H100.", "HSE06 relaxation and single point, in our DFT code (167 atoms): 23 s on one H100."]}